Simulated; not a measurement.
{"formula": "KHg2F8", "space_group": "P-1", "property": "altermagnetism and spin splitting", "method": {"name": "r²SCAN", "program": "dft", "known_error": "Its classing of a given order agreed with a second analysis for all 137 antiferromagnets in our tests, so it is as sure as the calculated order and structure."}, "notes": ["These values belong to the calculated collinear order, which may well not be the real one, and another order would have others.", "In the calculated order, spins are opposed in all of the Hg–Hg pairs at 3.73 Å and in none at 3.87 Å. The real crystal's pattern can be another.", "The values leave out spin–orbit coupling.", "The remaining notes are on the crystal's structure and ground state.", "Without a U, r²SCAN can turn an insulating oxide or halide with moments into a metal.", "r²SCAN can give a metal moments that are too large, or that the real one lacks, and can choose the wrong order."], "values": {"is_altermagnet": false, "largest_spin_moment_within_a_sphere_μB": 0.16}, "structure": {"cell": {"a": 4.347, "b": 6.549, "c": 6.629, "alpha": 62.14, "beta": 86.9, "gamma": 83.48}, "sites": [["K", "1a", 0, 0, 0], ["Hg", "2i", 0.4232, 0.3322, 0.3118], ["F", "2i", 0.0575, 0.2731, 0.5127], ["F", "2i", 0.2123, 0.6206, 0.895], ["F", "2i", 0.3939, 0.0393, 0.2921], ["F", "2i", 0.4443, 0.6501, 0.2758]], "relaxed_in": "r²SCAN", "starting_structure": "a guess, made by putting other elements into another crystal's structure, and relaxing or resizing it with learned potentials"}, "ground_state": {"method": "r²SCAN", "program": "dft", "energy_above_hull_meV_per_atom": 7, "magnetic_order": "antiferromagnetic"}, "notes_on_the_results": {"notes": ["It isn't an altermagnet, since a translation takes one spin's atoms to the other's, which makes the two spins' bands the same at every k-point. None of the orders that were searched is one.", "The remaining notes are on the crystal's structure and ground state.", "The crystal's relaxation began in space group P1 with 11 atoms in the primitive cell, and ended within 0.03 Å of the higher symmetry of space group P-1.", "The ground state's Fermi level lies about 0.3 eV above a gap of about 1.1 eV, with 2 electrons between them for every 22 atoms."]}}